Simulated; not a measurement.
{"capacitor": "A film of polar (Pca2₁) Hf₀.₅Zr₀.₅O₂ (001), 8 cation planes thick, at the polar bulk's lattice, between Pt(111) electrodes, polarised upwards, with one O moved from the film's outermost layer into the electrode at the bottom face", "model": "It's a periodic stack at 0 K, which starts as one domain with abrupt, coherent interfaces, though the search may move their outermost anions. One slab of the electrode joins the film's top to the next image's bottom, which shorts the capacitor. The cell's area is 52.8 Å², each plane has 4 of the film's cations, and the electrodes are strained onto it. The alloy is one ordered arrangement, with the same composition in every layer, so its gap can differ from a random alloy's. Unless a change is named, the film starts stoichiometric, with each face ending in half of a plane of O, one for each outermost cation. Polarisation is counted from the cubic fluorite's, with every O kept between its two planes of cations.", "method": "Plane-wave PAW DFT in VASP 6.6.1 at 520 eV, with 4 irreducible k-points, Gaussian smearing of 0.15 eV and no spin. For each face the learned potential PET-MAD proposed structures, from a basin-hopping search of the registry and the outermost atoms' places, at one orientation of the electrode. Where it found several low ones, they were ranked by three DFT steps each, in a film of 6 cation planes whose middle was held as in the bulk. The whole stack's atoms and its third cell vector were then relaxed in r²SCAN+rVV10, with PET-MAD proposing the steps. Every other method is a single point on that structure. In that relaxed stack PET-MAD tried 12 anions to take and 24 places for the atom. After three DFT steps its best starts had 0.01 eV, 0.15 eV, 0.11 eV, 0.08 eV and 0.00 eV over the one that was relaxed in r²SCAN+rVV10, as a neutral cell. The defect repeats every 53 Å² (1.9×10¹⁴ cm⁻²), with its nearest image 7.3 Å away. A defect can trade electrons with the electrodes, and a charged one is then a sheet of charge, which can cost more than a dilute one would. No atom enters or leaves the cell. Where atoms took each other's sites, the defect is given where it ended. The emptied site is carried with the cation planes beside it. The bands' shifts are those of the electrostatic potential at the cations. A barrier is the distance from the Fermi level to the film's band edge, extrapolated to its outermost cations along the straight line of the electrostatic potential at its middle's atoms, whose slope is the field. In a polar (001) fluorite that line is fitted with a tail from each face, which falls to 31% a plane, so its field is the one that the middle would have without the faces' distortions. r²SCAN+rVV10's edges are those of a crystal that repeats the film's middle, on a Γ-centred mesh and without spin–orbit coupling. A layer's offset is null where it lacks a fifth or more of the bulk's anions. The outermost layer has the O on both sides of the outermost cations.", "known_errors": "Against measurements of which electrode takes more oxygen from Hf₀.₅Zr₀.₅O₂, three of four pairs are in the right order, which just misses our mark. TiN rightly comes before RuO₂, Mo and Pt, but W wrongly comes after Pt, by 0.3 eV (9%). Faces of nearly the same energy can have very different barriers, and the search can miss a lower one. Between HfO₂, Hf₀.₅Zr₀.₅O₂ and ZrO₂ on one electrode, beyond the usual shift between those films, 30% of the barriers differed by over 0.25 eV (14% of their mean), and the worst by 2.5 eV, which can reverse the change on switching. So such a difference may come from the face that was found, and not from the film or electrode.", "numerical_checks": "The relaxation took 5 DFT points, and left a largest force of 0.022 eV/Å. A single point with spin ended with no moment over 0.05 µB.", "doubts": ["The electrode is strained by up to 5.7%.", "Some of these results are doubtful; see the notes after them."], "the_film's_bulk": {"lattice": "stress-free", "atoms_in_its_cell": 12, "that_cell's_r²SCAN+rVV10_edges_A": [5.245, 5.035, 5.057], "angles_deg": [90.0, 90.0, 90.0], "gaps_eV": {"r²SCAN+rVV10": 4.59, "PBEsol": 4.03, "LDA": 3.97, "RPBE": 4.14, "TASK": 5.33, "HSE06": 5.75}, "the_polar_phase's_r²SCAN+rVV10_polarisation_across_the_film_uC_per_cm2": 54.7, "its_PBEsol_optical_permittivity": 5.22}, "the_electrodes": {"crystal": "fcc Pt", "face": "Pt(111)", "r²SCAN+rVV10_bulk_a_b_c_A": [3.935, 3.935, 3.935], "principal_strains_to_fit_the_film_percent": [4.5, -5.7], "atomic_planes": 5, "atoms_in_its_first_plane": {"Pt": 8}}, "energy_to_make_it_eV": {"r²SCAN+rVV10": 3.04, "PBEsol": 3.18, "LDA": 3.15, "RPBE": 3.08, "the_methods_agree_in_sign": "yes", "PBEsol_on_a_finer_k-mesh": 3.12}, "without_the_defect": {"outcome": "It stays polar, with 107% of the bulk's polarisation across its middle.", "r²SCAN+rVV10_barriers_at_the_bottom_and_top_eV": {"for_electrons": [2.69, 3.08], "for_holes": [1.91, 1.52]}, "r²SCAN+rVV10_upward_field_MV_per_cm": 2.2}, "r²SCAN+rVV10_surroundings": {"the_emptied_site": {"height_above_the_bottom_cation_plane_A": -1.17, "its_nearest_atoms_before_A": "Pt 1.99; Zr 2.06; Hf 2.10; O 2.46; O 2.62; O 2.64; O 2.88", "and_after_A": "Pt 1.64; Hf 2.12; Zr 2.14; O 2.20; O 2.50; O 2.51; O 2.82"}, "the_moved_or_added_atom": {"height_above_the_bottom_cation_plane_A": -4.83, "its_nearest_atoms_A": "Pt 1.96; Pt 2.00; Pt 2.00; Pt 2.02", "Bader_charge_e": -0.8, "depth_past_the_electrode's_first_plane_of_metal_A": 1.85}, "electrons_that_the_electrode's_own_atoms_gain_at_the_bottom_and_top_by_Bader": [0.06, 0.02], "cation_planes_from_the_bottom": {"height_A": [0.0, 2.51, 5.05, 7.57, 10.09, 12.61, 15.1, 17.54], "cations'_offset_above_their_layer's_anions_A": [null, 0.31, 0.32, 0.32, 0.32, 0.33, 0.35, null], "that_offset_in_the_bulk_A": [0.29, 0.29, 0.29, 0.29, 0.29, 0.29, 0.29, 0.29], "states_at_the_Fermi_level_per_eV_and_cation": [0.03, 0.0015, 0.00012, 1.1e-05, 2.9e-05, 0.0004, 0.0053, 0.045], "cations'_mean_Bader_charge_e": [2.58, 2.67, 2.67, 2.67, 2.67, 2.68, 2.67, 2.5], "that_offset_without_the_defect_A": [null, 0.3, 0.31, 0.31, 0.31, 0.32, 0.33, null], "the_defect's_shift_of_the_bands_against_the_Fermi_level_eV": [-0.33, -0.25, -0.2, -0.15, -0.11, -0.07, -0.05, -0.02]}}, "r²SCAN+rVV10_structure": {"formula": "O64Zr16Hf16Pt40", "cell_A": [[5.247, 5.035, 0.0], [-5.244, 5.035, 0.0], [-1.074, -1.079, 32.447]], "only_these_atoms_are_printed": "those within 4.5 Å of the defect", "the_emptied_site_x_y_z_A": [-1.39, 8.6, -1.17], "atoms_x_y_z_A": "Pt 1.24 5.58 -7.89; Pt 3.87 5.58 -7.84; Pt -1.41 5.60 -7.83; Pt -4.00 5.55 -7.81; Pt -0.09 3.04 -7.78; Pt 2.53 3.05 -7.75; Pt -0.18 4.70 -5.64; Pt 2.66 4.72 -5.59; Pt -1.32 2.07 -5.50; Pt 1.23 7.04 -5.50; Pt -1.44 7.12 -5.46; Pt -0.07 9.43 -5.45; Pt -2.72 4.40 -5.43; Pt 1.25 1.58 -5.33; O 1.23 3.54 -4.83; Pt -0.12 6.12 -3.15; Pt 2.57 6.23 -3.15; Pt -1.43 3.71 -3.14; Pt 1.16 8.64 -3.14; Pt 1.24 3.72 -2.88; Pt -0.08 0.99 -2.84; Pt 3.84 3.69 -2.80; Pt -2.70 6.36 -2.72; O 1.12 8.55 -1.15; O 1.38 3.91 -0.98; Hf -0.06 9.84 -0.09; Zr 2.47 2.39 -0.03; Zr 2.54 7.53 -0.01; Hf -0.11 4.68 0.14; O 3.42 5.75 0.55; O 0.79 1.42 0.66; O 0.81 6.42 0.68; O -1.84 5.76 0.69; O -1.16 8.40 1.01; O -3.82 3.84 1.24; O 1.42 3.74 1.35; Hf 0.22 7.46 2.45; Zr 2.85 4.82 2.46"}, "notes_on_the_results": {"doubts": ["In this stack, the top electrode's plane 1, counted from the film, rearranged, with atoms 0.4 Å (rms) from its crystal's sites.", "In the capacitor that it's compared with, the top electrode's plane 1, counted from the film, rearranged, with atoms 0.4 Å (rms) from its crystal's sites."]}, "run_times": ["r²SCAN+rVV10 relaxation of the film's bulk crystal in VASP (12 atoms): 974 s on 32 vCPUs (AMD EPYC).", "r²SCAN+rVV10, PBEsol, LDA, RPBE, TASK band edges of the film's bulk crystal in VASP (12 atoms): 110 s on 32 vCPUs (AMD EPYC).", "HSE06 band edges of the film's bulk crystal in VASP (12 atoms): 2,856 s on 32 vCPUs (AMD EPYC).", "r²SCAN+rVV10 Berry phases and PBEsol optical permittivity of the film's bulk crystal in VASP (12 atoms): 1,084 s on 32 vCPUs (AMD EPYC).", "r²SCAN+rVV10 relaxation of an electrode's bulk crystal in VASP (4 atoms): 309 s on 16 vCPUs (AMD EPYC).", "search for an interface's structure with the learned potential PET-MAD, 2 runs (88 atoms): 352 to 497 s each on 32 vCPUs (AMD EPYC, Intel Xeon).", "first relaxation of a capacitor with the learned potential PET-MAD, 5 runs (112 to 136 atoms): 18 to 27 s each on 8 vCPUs (AMD EPYC, Intel Xeon).", "r²SCAN+rVV10 relaxation of a capacitor in VASP, with steps from PET-MAD, 12 runs (112 to 136 atoms): 1,765 to 6,107 s each on 32 vCPUs (AMD EPYC, Intel Xeon).", "search for a defect's site with the learned potential PET-MAD, 3 runs (136 atoms): 274 to 305 s each on 32 vCPUs (AMD EPYC, Intel Xeon).", "r²SCAN+rVV10 single point of a capacitor in VASP, with Bader charges by critic2, 2 runs (136 atoms): 1,418 to 1,900 s each on 32 vCPUs (AMD EPYC, Intel Xeon).", "PBEsol, LDA, RPBE single points of a capacitor in VASP, 2 runs (136 atoms): 1,571 to 1,651 s each on 32 vCPUs (AMD EPYC).", "PBEsol single point of a capacitor in VASP, 2 runs (136 atoms): 1,294 to 1,339 s each on 32 vCPUs (AMD EPYC).", "r²SCAN+rVV10 single point of a capacitor with spin in VASP, 2 runs (136 atoms): 2,419 to 3,294 s each on 32 vCPUs (AMD EPYC, Intel Xeon).", "TASK single point of a capacitor in VASP (136 atoms): 1,150 s on 32 vCPUs (Intel Xeon).", "r²SCAN+rVV10 band edges and Berry phase of a crystal that repeats the film's middle in VASP (12 atoms): 83 s on 32 vCPUs (AMD EPYC)."]}